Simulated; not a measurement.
{"formula": "Fr2Zn2Se3", "space_group": "C2/m", "property": "band gap", "method": {"name": "HSE06, without phonons or spin–orbit coupling, but for the values that name the coupling", "program": "dft", "known_error": "In our tests on 150 semiconductors to which it gave 1 to 4 eV, HSE06 missed the measured gap by 0.3 eV on average, and was up to about 1 eV too narrow in ionic ones."}, "notes": ["The change that spin–orbit coupling makes to the gap is from HSE06 made self-consistent with it.", "Coordinates of k are in the reciprocal axes of the conventional cell.", "The remaining notes are on the crystal's structure and ground state.", "Nearly all the compounds of Fr from which the hull is built are copies of like elements' compounds, so a missing competing phase is likelier than usual."], "values": {"band_gap_eV": 2.05, "gap_type": "indirect, but nearly direct", "valence_top_at": "zone-boundary point k = (1, 0, −0.5)", "conduction_bottom_at": "Γ", "least_direct_gap_eV": 2.07, "least_direct_gap_at": "Γ", "band_gap_with_spin_orbit_eV": 2.0, "gap_type_with_spin_orbit": "direct, or nearly so", "least_direct_gap_with_spin_orbit_eV": 2.0}, "structure": {"cell": {"a": 13.786, "b": 4.193, "c": 9.048, "beta": 123.82}, "sites": [["Fr", "4i", 0.4242, 0, 0.6435], ["Zn", "4i", 0.1929, 0, 0.0619], ["Se", "2a", 0, 0, 0], ["Se", "4i", 0.1936, 0, 0.7816]], "relaxed_in": "r²SCAN+rVV10", "starting_structure": "a guess, made by putting other elements into a known structure and scaling its cell"}, "ground_state": {"method": "r²SCAN+rVV10", "program": "dft", "energy_above_hull_meV_per_atom": 64, "band_gap_eV": 1.57, "band_gap_with_spin_orbit_eV": 1.54, "magnetic_order": "none"}, "run_times": {"this_property": ["HSE06 single point with band energies, 2 runs (7 atoms): 9 s (54 k-points, bands at 2 k-points) and 17 s (24 k-points, bands at 1 k-point) on 16 vCPUs.", "HSE06+SOC single point with band energies (7 atoms, 24 k-points, bands at 1 k-point): 2.6 min on 32 vCPUs (AMD EPYC).", "Together these used 90 vCPU-minutes."]}}